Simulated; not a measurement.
{"material": "amorphous Si₄₁Y₃₇Sc₁₅Al₇ oxide", "family": "silicate, aluminate and oxynitride glasses", "design": {"Al": 7, "Mg": 0, "Sr": 0, "La": 0, "Y": 37, "Sc": 15, "Ta": 0, "Ti": 0, "nitrogen": 0}, "nominal_atomic_percent": {"Si": 15.16, "Y": 13.68, "Sc": 5.54, "Al": 2.59, "O": 63.03}, "method": "One small cell of this glass, which a learned potential quenched from the melt. r²SCAN in the DFT code relaxed the atoms without spin, in a cell whose volume the potential had set, and HSE06 was run on the result. A gap lies between a cell's highest filled and lowest empty levels at Γ, so tail and defect states count. The formation energy is from the elements' crystals and O₂ and N₂ molecules, with no correction. The quench is many orders of magnitude faster than any real melt's, and the glass has no hydrogen or pores, so a deposited film may be denser or lighter. This composition may crystallise or unmix when it is really melted.", "check_against_measurements": "None of these values has been checked against measurements.", "atoms_in_the_cell": {"Al": 2, "O": 51, "Sc": 5, "Si": 12, "Y": 11}, "shows_crystalline_order": false, "formation_energy_ev_per_atom": -3.39, "r2scan_gap_ev": 4.224, "hse06_gap_ev": 5.31, "relaxation": {"converged": true, "steps": 13, "energy_change_ev": -0.228, "largest_force_left_ev_per_angstrom": 0.051}, "structure_from_the_learned_potential": {"cubic_cell_side_angstrom": 10.216, "positions_angstrom": {"Al": [[1.011, 6.983, 4.17], [6.869, 0.55, 3.881]], "O": [[1.504, 6.552, 5.799], [7.67, 7.791, 5.42], [0.74, 7.397, 1.302], [0.221, 1.982, 1.893], [9.014, 9.088, 1.905], [1.523, 1.381, 4.844], [4.067, 7.423, 0.412], [1.898, 5.282, 0.475], [4.916, 9.053, 8.721], [2.212, 2.169, 0.188], [9.03, 2.481, 6.799], [4.573, 2.363, 9.313], [6.773, 0.092, 5.63], [2.908, 7.356, 8.142], [0.796, 9.122, 7.494], [3.032, 4.154, 8.502], [4.97, 0.2, 0.798], [9.902, 3.421, 4.265], [2.587, 1.571, 7.859], [6.081, 5.846, 5.162], [4.225, 7.685, 5.573], [5.175, 4.603, 0.522], [3.428, 10.125, 5.978], [6.47, 9.31, 2.89], [8.257, 8.861, 7.56], [9.598, 6.89, 3.731], [6.605, 0.742, 8.832], [3.753, 5.004, 5.11], [5.924, 1.909, 3.435], [3.451, 0.387, 3.258], [1.577, 5.65, 2.996], [0.867, 3.922, 6.445], [7.292, 4.382, 3.113], [3.721, 3.714, 2.669], [7.332, 6.98, 2.076], [1.05, 10.029, 0.943], [10.065, 1.565, 9.364], [9.573, 4.959, 1.392], [7.361, 4.641, 8.851], [3.858, 2.274, 5.214], [6.945, 8.838, 0.296], [9.698, 6.715, 7.961], [5.384, 6.444, 8.39], [8.494, 4.952, 5.872], [7.472, 2.805, 0.835], [4.394, 6.728, 3.13], [1.633, 8.633, 4.143], [5.812, 3.15, 6.999], [8.44, 1.084, 3.404], [9.422, 9.965, 5.519], [9.574, 8.683, 9.653]], "Sc": [[3.648, 5.44, 1.565], [5.214, 4.345, 8.609], [8.704, 2.89, 2.613], [7.894, 6.154, 4.037], [2.475, 8.319, 6.224]], "Si": [[9.737, 8.328, 8.103], [2.977, 2.605, 9.025], [8.029, 9.266, 5.953], [0.754, 5.747, 1.521], [0.032, 8.745, 0.855], [4.285, 7.516, 8.997], [9.553, 3.72, 5.834], [5.894, 9.864, 9.796], [0.773, 1.437, 0.49], [7.448, 8.55, 1.817], [4.566, 6.374, 4.752], [3.113, 0.905, 4.736]], "Y": [[4.909, 1.124, 7.216], [0.189, 0.119, 3.554], [1.498, 5.627, 7.772], [0.597, 1.105, 7.018], [7.988, 2.465, 8.868], [2.12, 3.752, 4.332], [4.199, 8.839, 2.275], [5.598, 3.621, 4.789], [7.352, 5.078, 0.891], [7.44, 6.343, 7.223], [5.067, 2.41, 1.461]]}}, "structure_relaxed_by_dft": {"cubic_cell_side_angstrom": 10.216, "positions_angstrom": {"Al": [[1.1, 7.068, 4.098], [6.89, 0.619, 3.805]], "O": [[1.583, 6.701, 5.771], [7.681, 7.798, 5.486], [0.643, 7.357, 1.189], [0.292, 1.976, 1.884], [8.985, 9.102, 1.881], [1.548, 1.394, 4.819], [3.998, 7.356, 0.478], [1.85, 5.257, 0.426], [4.885, 8.974, 8.744], [2.246, 2.121, 0.176], [9.044, 2.464, 6.768], [4.543, 2.322, 9.308], [6.855, 0.153, 5.559], [2.905, 7.318, 8.19], [0.844, 9.124, 7.465], [3.008, 4.129, 8.49], [4.815, 0.061, 0.828], [9.961, 3.509, 4.3], [2.577, 1.56, 7.813], [6.12, 5.825, 5.189], [4.31, 7.683, 5.573], [5.115, 4.471, 0.605], [3.454, 10.118, 5.886], [6.484, 9.35, 2.895], [8.346, 9.098, 7.509], [9.654, 7.019, 3.807], [6.521, 0.699, 8.92], [3.799, 4.994, 5.142], [5.9, 1.961, 3.379], [3.49, 0.594, 3.182], [1.596, 5.695, 2.949], [0.846, 3.989, 6.518], [7.352, 4.382, 3.174], [3.483, 3.673, 2.666], [7.356, 6.968, 2.132], [1.032, 9.999, 0.94], [10.111, 1.55, 9.332], [9.559, 4.942, 1.46], [7.304, 4.61, 8.877], [3.905, 2.299, 5.264], [6.88, 8.775, 0.313], [9.645, 6.79, 7.92], [5.343, 6.375, 8.489], [8.487, 4.951, 5.926], [7.72, 2.851, 0.787], [4.398, 6.659, 3.151], [1.883, 8.601, 3.679], [5.876, 3.08, 7.066], [8.475, 1.172, 3.384], [9.505, 9.911, 5.378], [9.552, 8.758, 9.61]], "Sc": [[3.591, 5.394, 1.582], [5.213, 4.28, 8.708], [8.784, 2.979, 2.574], [7.974, 6.194, 4.053], [2.636, 8.294, 6.358]], "Si": [[9.737, 8.404, 8.058], [2.965, 2.583, 8.988], [8.083, 9.305, 5.885], [0.733, 5.731, 1.493], [10.193, 8.741, 0.823], [4.263, 7.459, 9.083], [9.563, 3.742, 5.862], [5.806, 9.801, 9.855], [0.79, 1.413, 0.469], [7.408, 8.537, 1.839], [4.614, 6.355, 4.768], [3.148, 0.974, 4.715]], "Y": [[4.914, 1.125, 7.224], [0.207, 0.172, 3.442], [1.468, 5.64, 7.82], [0.586, 1.08, 6.965], [7.966, 2.42, 8.893], [2.097, 3.822, 4.38], [3.888, 8.766, 2.412], [5.694, 3.616, 4.847], [7.284, 5.023, 0.947], [7.402, 6.313, 7.23], [4.653, 2.205, 1.596]]}}, "run_times": ["a learned potential's quench at 7 K/ps in LAMMPS, 4 melts to a run, 4 runs (398 to 403 atoms): 3,812 to 3,840 s each on 4 vCPUs (AMD EPYC).", "a learned potential's quench of 6 small cells in LAMMPS (81 atoms): 192 s on 4 vCPUs (AMD EPYC).", "r²SCAN relaxation, 6 runs (79 to 81 atoms): 36 to 88 s each on 16 vCPUs (Intel Xeon).", "r²SCAN single point, 6 runs (79 to 81 atoms): 6 to 10 s each on 16 vCPUs (Intel Xeon).", "HSE06 single point, 6 runs (79 to 81 atoms): 19 to 45 s each on 16 vCPUs (Intel Xeon)."]}